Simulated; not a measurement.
{"formula": "SrBOF3", "space_group": "P2_1/c", "property": "Bader charges", "method": {"name": "r²SCAN, with Bader's analysis of the density", "program": "our DFT code", "known_error": "In our tests on over 100 crystals, our DFT code's and VASP's mean charges of an element differed by 0.01 e in the median, and by about 0.3 e at most, in perchlorates, where our DFT code's match a calculation with all the electrons."}, "notes": ["A Bader charge is not an oxidation state: in a salt it's usually smaller, and in an alloy it also counts how the atoms share the space.", "Our own script averages the atoms' charges, and gives any maximum of the density on a bond between two like atoms of a non-metal or metalloid to those atoms.", "The remaining notes are on the crystal's structure and ground state.", "The gap of a halide in r²SCAN is typically 25 to 35% too narrow, by our tests."], "values": {"mean_charges_e": {"Sr": 1.75, "B": 2.48, "O": -1.64, "F": -0.86}, "mean_basin_volumes_Å3": {"Sr": 16.5, "B": 1.1, "O": 13.2, "F": 12.9}}, "structure": {"cell": {"a": 4.451, "b": 14.606, "c": 4.268, "beta": 91.28}, "sites": [["Sr", "4e", 0.229, 0.0875, 0.2586], ["B", "4e", 0.267, 0.7069, 0.6694], ["O", "4e", 0.196, 0.7138, 0.3445], ["F", "4e", 0.1248, 0.6244, 0.7772], ["F", "4e", 0.2715, 0.5068, 0.2571], ["F", "4e", 0.4133, 0.1859, 0.7814]], "relaxed_in": "r²SCAN", "starting_structure": "a guess, made by putting other elements into another crystal's structure, and relaxing or resizing it with learned potentials"}, "ground_state": {"method": "r²SCAN", "program": "our DFT code", "energy_above_hull_meV_per_atom": 4, "magnetic_order": "none"}, "run_times": {"this_property": ["Our DFT code, r²SCAN single point with Bader charges (24 atoms, 140 k-points): 16 s on 16 vCPUs (AMD EPYC)."]}}